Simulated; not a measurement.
{"material": "Pnnm FeAs₂(001) on P2₁/c Ba₂Bi₂O₅(100)", "family": "junctions of semiconductors and insulators", "design": {"substrate": "Ba2Bi2O5", "film": "FeAs2", "fit": 1}, "method": "One abrupt interface between two stoichiometric slabs in vacuum, at 0 K, with the film strained to the substrate. Indices are on the axes of each space group's standard setting. Each crystal was relaxed beforehand in r²SCAN+rVV10 in VASP. The learned potential PET-MAD ranked its faces and endings, and with D3 chose the arrangement, and but for magnetic metals and some other magnets set the film's thinning and inner displacements and each slab's far face, which DFT holds as they are. r²SCAN+rVV10 in our DFT code (PAW, 480 eV, dipole correction) relaxed up to 6 Å on each side of the interface, and the same atoms of each slab alone, for up to three pairs of endings. The values are those of the pair with the highest work of separation less the cost of its two cuts, which is the potential's less what the bare slabs gain in DFT. Band edges are those of the unstrained bulk crystals in HSE06, plus any spin–orbit shift from r²SCAN in VASP, lined up by the atoms' potentials in each slab's middle, and followed to the interface along any field there.", "check_against_measurements": {"summary": "The valence offsets were compared with published measurements on 103 pairs, whatever face was measured, and the conduction offsets on 40, many of them derived from measured gaps. They were 0.91 and 0.93 eV off (root mean square). Half of the valence offsets were within 0.38 eV, but 19 missed by over 1 eV, and the worst by 3.9 eV. Sorted afterwards, those with a face that is said to be made neutral by a partly filled plane, or with a warning of a field, did no better than predicting no change, and those with a gap of over 6 eV were about 1.2 eV off. The work and the dipole are unchecked. About a fifth of the library was added after this comparison: most of its magnets, ordered alloys and semimetals, every crystal of over 24 atoms, and those with Pr, Nd or a noble gas.", "properties": {"valence offset": {"bar": "missed, with a mean error in a change of 0.92 eV, against a bar of 0.35 and 1.76 for predicting no change", "least_change_taken_as_resolved": "0.95 eV"}, "conduction offset": {"bar": "missed, with a mean error in a change of 0.70 eV, against a bar of 0.35 and 1.42 for predicting no change", "least_change_taken_as_resolved": "0.95 eV"}}}, "warnings": ["FeAs₂ is taken to have no magnetic order, and so has no spin here, whether or not r²SCAN would give it a moment.", "Nothing tests how far the two crystals would react in time, or whether this interface could be grown. Other faces, endings or oxygen contents can give very different values."], "caution": "Some of these results are doubtful; see the notes after them.", "substrate": {"formula": "Ba2Bi2O5", "space_group": "P2_1/c", "lattice_lengths_A": [7.339, 7.543, 6.07], "face": "(100)", "cells_in_the_ending": 1, "outer_planes_before_relaxing": "O, Bi₂ at 0.9 Å, O₄ at 2.2 Å, Ba₂ at 2.6 Å (the cut goes through a plane of O₂, and leaves it partly filled, with O)", "on_the_relaxed_bare_face": "each element's outermost atom lies at a depth of 0.0 Å for O, 0.4 Å for Bi and 2.2 Å for Ba", "hse06_gap_eV": 2.73, "r2scan_rvv10_gap_without_spin_orbit_coupling_eV": 2.18, "spin_orbit_coupling_included": true, "bare_ionisation_energy_eV": 5.42, "bare_electron_affinity_eV": 2.7}, "film": {"formula": "FeAs2", "space_group": "Pnnm", "lattice_lengths_A": [5.241, 5.952, 2.864], "face": "(001)", "cells_in_the_ending": 1, "outer_planes_before_relaxing": "FeAs₂, FeAs₂ at 1.4 Å, FeAs₂ at 2.9 Å", "on_the_relaxed_bare_face": "each element's outermost atom lies at a depth of 0.0 Å for As and 0.1 Å for Fe", "note": "The lattice lengths are the unstrained crystal's, and the bare levels the strained film's.", "hse06_gap_eV": 1.32, "r2scan_rvv10_gap_without_spin_orbit_coupling_eV": 0.52, "spin_orbit_coupling_included": true, "bare_ionisation_energy_eV": 5.3, "bare_electron_affinity_eV": 3.97}, "fit": "3 cells of FeAs₂(001) on 2 of Ba₂Bi₂O₅(100), with [010] along [001], in 91.6 Å² and 252 atoms; the film is strained by +2.0% and −4.1% in the plane and +1.2% along its normal", "values": {"valence_offset_eV": 1.45, "conduction_offset_eV": 0.05, "work_of_separation_J_per_m2": 1.07, "shortest_distance_across_A": 1.78, "interface_dipole_eV": 1.32, "alignment": "between types I and II, as the two conduction edges are nearly level"}, "standard_errors": {}, "definitions": {"valence_offset_eV": "The film's valence edge less the substrate's.", "conduction_offset_eV": "The film's conduction edge less the substrate's.", "work_of_separation_J_per_m2": "The energy to part the interface into two relaxed slabs, with the film still strained.", "shortest_distance_across_A": "The shortest distance between an atom of the substrate and one of the film.", "interface_dipole_eV": "How far joining raises the film's levels against the substrate's, from where a common vacuum level puts them."}, "search": ["the learned potential PET-MAD, with D3's dispersion, relaxed 32 placings, and has a work of separation of 1.05 J/m² for this one", "Ba₂Bi₂O₅ ends, before relaxing and in one cell of its face, in O, Bi₂ at 0.9 Å, O₄ at 2.2 Å, Ba₂ at 2.6 Å (the cut goes through a plane of O₂, and leaves it partly filled, with O)", "FeAs₂ ends, before relaxing and in one cell of its face, in FeAs₂, FeAs₂ at 1.4 Å, FeAs₂ at 2.9 Å"], "other_endings": [], "bonding": "shortest distance across 1.78 Å (Fe–O, the film's atom first); contacts within 1.17 times their covalent radii and 0.7 Å of both atoms' shortest: Fe–O 2.2 per nm² at 1.78–1.79 Å, Fe–Bi 1.1 per nm² at 2.60 Å, As–Bi 4.4 per nm² at 2.92–3.11 Å", "structure": {"cell_A": [[6.07, 0.0, 0.0], [0.0, 15.085, 0.0], [0.0, 0.0, 57.6]], "symbols": "O Bi Bi O O O O Ba Ba Ba Ba O O O O Bi Bi O O Bi Bi O O O O Ba Ba Ba Ba O O O O Bi Bi O O Bi Bi O O O O Ba Ba Ba Ba O O O O Bi Bi O O Bi Bi O O O O Ba Ba Ba Ba O O O O Bi Bi O O Bi Bi O O O O Ba Ba Ba Ba O O O O Bi Bi O O Bi Bi O O O O Ba Ba Ba Ba O O O O Bi Bi O Fe As As Fe As As Fe As As Fe As As Fe As As Fe As As Fe As As Fe As As Fe As As Fe As As Fe As As Fe As As Fe As As Fe As As Fe As As Fe As As Fe As As Fe As As Fe As As Fe As As Fe As As Fe As As Fe As As Fe As As Fe As As Fe As As Fe As As Fe As As Fe As As Fe As As Fe As As Fe As As Fe As As Fe As As Fe As As Fe As As Fe As As Fe As As Fe As As Fe As As Fe As As Fe As As Fe As As Fe As As Fe As As Fe As As Fe As As Fe As As", "substrate_atoms": 108, "positions_from_the_learned_potential_A": [[1.8, 14.61, 6.53], [0.98, 4.94, 7.09], [3.83, 6.72, 6.94], [3.89, 0.67, 8.36], [0.86, 3.2, 8.37], [2.83, 5.27, 8.2], [5.75, 5.82, 8.45], [1.1, 0.7, 8.73], [4.25, 3.17, 8.86], [4.25, 6.97, 10.68], [1.2, 4.37, 10.71], [2.71, 2.03, 11.13], [5.73, 1.79, 11.09], [1.42, 6.91, 11.08], [4.4, 4.45, 11.14], [4.55, 2.85, 12.44], [1.51, 0.92, 12.44], [3.37, 0.0, 13.36], [0.33, 3.77, 13.36], [2.19, 4.69, 14.28], [5.22, 6.62, 14.28], [5.34, 0.66, 15.6], [2.3, 3.11, 15.6], [4.02, 5.54, 15.62], [0.98, 5.77, 15.62], [2.5, 0.58, 16.01], [5.53, 3.19, 16.01], [5.59, 6.96, 17.93], [2.56, 4.35, 17.93], [4.07, 2.0, 18.32], [1.03, 1.77, 18.32], [2.75, 6.88, 18.34], [5.78, 4.44, 18.34], [5.9, 2.85, 19.66], [2.87, 0.92, 19.66], [4.72, 0.0, 20.58], [1.68, 3.77, 20.58], [3.54, 4.69, 21.49], [0.5, 6.62, 21.49], [0.62, 0.63, 22.9], [3.69, 3.1, 22.83], [5.37, 5.55, 22.81], [2.31, 5.74, 22.84], [3.81, 0.55, 23.18], [0.81, 3.21, 23.17], [0.8, 6.9, 25.06], [3.92, 4.36, 25.24], [5.37, 1.91, 25.93], [2.3, 1.86, 25.72], [4.17, 6.86, 25.42], [0.75, 4.41, 25.44], [0.96, 3.16, 27.07], [3.8, 0.97, 26.95], [2.85, 4.36, 27.66], [1.8, 7.07, 6.53], [0.98, 12.48, 7.09], [3.83, 14.27, 6.94], [3.89, 8.21, 8.36], [0.86, 10.75, 8.37], [2.83, 12.82, 8.2], [5.75, 13.37, 8.45], [1.1, 8.24, 8.73], [4.25, 10.71, 8.86], [4.25, 14.51, 10.68], [1.2, 11.91, 10.71], [2.71, 9.58, 11.13], [5.73, 9.33, 11.09], [1.42, 14.45, 11.08], [4.4, 11.99, 11.14], [4.55, 10.39, 12.44], [1.51, 8.47, 12.44], [3.37, 7.54, 13.36], [0.33, 11.31, 13.36], [2.19, 12.24, 14.28], [5.22, 14.16, 14.28], [5.34, 8.21, 15.6], [2.3, 10.65, 15.6], [4.02, 13.08, 15.62], [0.98, 13.32, 15.62], [2.5, 8.12, 16.01], [5.53, 10.73, 16.01], [5.59, 14.5, 17.93], [2.56, 11.9, 17.93], [4.07, 9.54, 18.32], [1.03, 9.31, 18.32], [2.75, 14.42, 18.34], [5.78, 11.98, 18.34], [5.9, 10.39, 19.66], [2.87, 8.47, 19.66], [4.72, 7.54, 20.58], [1.68, 11.31, 20.58], [3.54, 12.24, 21.49], [0.5, 14.16, 21.49], [0.64, 8.21, 22.81], [3.65, 10.68, 22.86], [5.36, 13.11, 22.84], [2.33, 13.33, 22.81], [3.82, 8.11, 23.15], [0.79, 10.76, 23.15], [0.76, 14.58, 25.24], [3.86, 11.9, 25.21], [5.36, 9.49, 25.56], [2.32, 9.16, 25.5], [3.96, 14.46, 25.63], [1.06, 11.99, 25.5], [1.01, 10.36, 26.78], [3.94, 8.43, 26.79], [3.23, 10.68, 27.6], [0.21, 2.86, 50.92], [2.33, 3.72, 51.07], [4.16, 2.0, 51.05], [3.24, 5.38, 49.63], [1.07, 1.24, 49.65], [5.42, 4.49, 49.65], [0.21, 2.86, 48.13], [2.39, 3.75, 48.17], [4.09, 1.98, 48.16], [3.24, 5.38, 46.71], [1.05, 1.24, 46.72], [5.43, 4.49, 46.72], [0.21, 2.86, 45.27], [2.4, 3.75, 45.27], [4.08, 1.98, 45.27], [3.24, 5.38, 43.82], [1.05, 1.23, 43.82], [5.43, 4.49, 43.82], [0.21, 2.86, 42.37], [2.4, 3.75, 42.38], [4.08, 1.98, 42.37], [3.24, 5.38, 40.93], [1.05, 1.23, 40.92], [5.43, 4.49, 40.93], [0.21, 2.86, 39.48], [2.4, 3.75, 39.48], [4.08, 1.98, 39.47], [3.24, 5.38, 38.03], [1.05, 1.23, 38.03], [5.43, 4.49, 38.03], [0.21, 2.86, 36.58], [2.4, 3.75, 36.58], [4.08, 1.98, 36.58], [3.24, 5.38, 35.13], [1.05, 1.23, 35.13], [5.43, 4.49, 35.13], [0.21, 2.87, 33.7], [2.4, 3.76, 33.68], [4.09, 1.98, 33.69], [3.25, 5.38, 32.24], [1.06, 1.25, 32.26], [5.43, 4.49, 32.22], [0.22, 2.86, 30.82], [2.39, 3.74, 30.76], [4.12, 1.98, 30.73], [3.14, 5.19, 29.21], [1.12, 1.2, 29.33], [5.44, 4.43, 29.19], [0.21, 12.92, 50.92], [2.33, 13.78, 51.07], [4.16, 12.06, 51.05], [3.24, 0.35, 49.63], [1.07, 11.3, 49.65], [5.42, 14.55, 49.65], [0.21, 12.92, 48.13], [2.39, 13.81, 48.17], [4.09, 12.04, 48.16], [3.24, 0.35, 46.71], [1.05, 11.3, 46.72], [5.43, 14.55, 46.72], [0.21, 12.92, 45.27], [2.4, 13.81, 45.27], [4.08, 12.03, 45.27], [3.24, 0.35, 43.82], [1.05, 11.29, 43.82], [5.43, 14.55, 43.82], [0.21, 12.92, 42.37], [2.4, 13.81, 42.38], [4.08, 12.03, 42.37], [3.24, 0.35, 40.93], [1.05, 11.29, 40.92], [5.43, 14.55, 40.93], [0.21, 12.92, 39.48], [2.4, 13.81, 39.48], [4.08, 12.03, 39.47], [3.24, 0.35, 38.03], [1.05, 11.29, 38.03], [5.43, 14.55, 38.03], [0.21, 12.92, 36.58], [2.4, 13.81, 36.58], [4.08, 12.03, 36.58], [3.24, 0.35, 35.13], [1.05, 11.29, 35.13], [5.43, 14.55, 35.13], [0.21, 12.92, 33.7], [2.4, 13.81, 33.67], [4.08, 12.02, 33.67], [3.24, 0.37, 32.27], [1.04, 11.27, 32.27], [5.42, 14.58, 32.28], [0.19, 12.97, 30.84], [2.39, 13.85, 30.73], [4.07, 12.05, 30.78], [3.3, 0.37, 29.41], [1.06, 11.32, 29.58], [5.41, 14.55, 29.4], [0.21, 7.89, 50.92], [2.33, 8.75, 51.07], [4.16, 7.03, 51.05], [3.24, 10.41, 49.63], [1.07, 6.27, 49.65], [5.42, 9.52, 49.65], [0.21, 7.89, 48.13], [2.39, 8.78, 48.17], [4.09, 7.01, 48.16], [3.24, 10.41, 46.71], [1.05, 6.27, 46.72], [5.43, 9.52, 46.72], [0.21, 7.89, 45.27], [2.4, 8.78, 45.27], [4.08, 7.01, 45.27], [3.24, 10.41, 43.82], [1.05, 6.26, 43.82], [5.43, 9.52, 43.82], [0.21, 7.89, 42.37], [2.4, 8.78, 42.38], [4.08, 7.01, 42.37], [3.24, 10.41, 40.93], [1.05, 6.26, 40.92], [5.43, 9.52, 40.93], [0.21, 7.89, 39.48], [2.4, 8.78, 39.48], [4.08, 7.01, 39.47], [3.24, 10.41, 38.03], [1.05, 6.26, 38.03], [5.43, 9.52, 38.03], [0.21, 7.89, 36.58], [2.4, 8.78, 36.58], [4.08, 7.01, 36.58], [3.24, 10.41, 35.13], [1.05, 6.26, 35.13], [5.43, 9.52, 35.13], [0.21, 7.88, 33.68], [2.41, 8.77, 33.67], [4.09, 6.99, 33.65], [3.23, 10.39, 32.26], [1.07, 6.25, 32.23], [5.41, 9.5, 32.23], [0.21, 7.84, 30.74], [2.43, 8.77, 30.67], [4.07, 6.9, 30.58], [3.24, 10.49, 29.38], [1.04, 6.22, 29.33], [5.41, 9.55, 29.47]], "relaxed_positions_A": [[1.8, 14.61, 6.53], [0.98, 4.94, 7.09], [3.83, 6.72, 6.94], [3.89, 0.67, 8.36], [0.86, 3.2, 8.37], [2.83, 5.27, 8.2], [5.75, 5.82, 8.45], [1.1, 0.7, 8.73], [4.25, 3.17, 8.86], [4.25, 6.97, 10.68], [1.2, 4.37, 10.71], [2.71, 2.03, 11.13], [5.73, 1.79, 11.09], [1.42, 6.91, 11.08], [4.4, 4.45, 11.14], [4.55, 2.85, 12.44], [1.51, 0.92, 12.44], [3.37, 0.0, 13.36], [0.33, 3.77, 13.36], [2.19, 4.69, 14.28], [5.22, 6.62, 14.28], [5.34, 0.66, 15.6], [2.3, 3.11, 15.6], [4.02, 5.54, 15.62], [0.98, 5.77, 15.62], [2.5, 0.58, 16.01], [5.53, 3.19, 16.01], [5.59, 6.96, 17.93], [2.56, 4.35, 17.93], [4.07, 2.0, 18.32], [1.03, 1.77, 18.32], [2.75, 6.88, 18.34], [5.78, 4.44, 18.34], [5.9, 2.85, 19.66], [2.87, 0.92, 19.66], [4.72, 0.0, 20.58], [1.68, 3.77, 20.58], [3.54, 4.69, 21.49], [0.5, 6.62, 21.49], [0.6, 0.62, 22.89], [3.67, 3.1, 22.81], [5.37, 5.53, 22.79], [2.32, 5.76, 22.83], [3.82, 0.56, 23.21], [0.83, 3.19, 23.2], [0.83, 6.9, 25.07], [3.94, 4.36, 25.23], [5.37, 1.93, 25.85], [2.34, 1.85, 25.64], [4.26, 6.86, 25.42], [0.79, 4.42, 25.43], [0.96, 3.18, 27.09], [3.82, 1.02, 26.92], [2.86, 4.31, 27.64], [1.8, 7.07, 6.53], [0.98, 12.48, 7.09], [3.83, 14.27, 6.94], [3.89, 8.21, 8.36], [0.86, 10.75, 8.37], [2.83, 12.82, 8.2], [5.75, 13.37, 8.45], [1.1, 8.24, 8.73], [4.25, 10.71, 8.86], [4.25, 14.51, 10.68], [1.2, 11.91, 10.71], [2.71, 9.58, 11.13], [5.73, 9.33, 11.09], [1.42, 14.45, 11.08], [4.4, 11.99, 11.14], [4.55, 10.39, 12.44], [1.51, 8.47, 12.44], [3.37, 7.54, 13.36], [0.33, 11.31, 13.36], [2.19, 12.24, 14.28], [5.22, 14.16, 14.28], [5.34, 8.21, 15.6], [2.3, 10.65, 15.6], [4.02, 13.08, 15.62], [0.98, 13.32, 15.62], [2.5, 8.12, 16.01], [5.53, 10.73, 16.01], [5.59, 14.5, 17.93], [2.56, 11.9, 17.93], [4.07, 9.54, 18.32], [1.03, 9.31, 18.32], [2.75, 14.42, 18.34], [5.78, 11.98, 18.34], [5.9, 10.39, 19.66], [2.87, 8.47, 19.66], [4.72, 7.54, 20.58], [1.68, 11.31, 20.58], [3.54, 12.24, 21.49], [0.5, 14.16, 21.49], [0.62, 8.21, 22.8], [3.64, 10.7, 22.86], [5.36, 13.09, 22.82], [2.33, 13.34, 22.79], [3.84, 8.13, 23.18], [0.8, 10.75, 23.16], [0.79, 14.6, 25.27], [3.88, 11.93, 25.24], [5.36, 9.51, 25.53], [2.34, 9.15, 25.45], [4.01, 14.49, 25.61], [1.07, 12.01, 25.49], [1.04, 10.35, 26.74], [3.97, 8.44, 26.8], [3.24, 10.66, 27.56], [0.19, 2.85, 50.9], [2.31, 3.71, 51.05], [4.14, 1.99, 51.04], [3.23, 5.36, 49.61], [1.05, 1.23, 49.63], [5.41, 4.48, 49.63], [0.19, 2.85, 48.11], [2.38, 3.73, 48.15], [4.07, 1.96, 48.15], [3.23, 5.36, 46.69], [1.04, 1.23, 46.7], [5.42, 4.48, 46.7], [0.19, 2.85, 45.25], [2.38, 3.74, 45.25], [4.07, 1.96, 45.25], [3.23, 5.36, 43.8], [1.04, 1.22, 43.8], [5.42, 4.48, 43.81], [0.19, 2.85, 42.35], [2.38, 3.74, 42.36], [4.07, 1.96, 42.35], [3.23, 5.36, 40.91], [1.04, 1.22, 40.9], [5.42, 4.48, 40.91], [0.19, 2.85, 39.46], [2.38, 3.74, 39.46], [4.07, 1.96, 39.46], [3.23, 5.36, 38.01], [1.04, 1.22, 38.01], [5.42, 4.48, 38.01], [0.19, 2.85, 36.56], [2.38, 3.74, 36.56], [4.07, 1.96, 36.56], [3.23, 5.36, 35.11], [1.04, 1.22, 35.11], [5.42, 4.48, 35.11], [0.19, 2.86, 33.66], [2.39, 3.75, 33.65], [4.06, 1.97, 33.65], [3.24, 5.37, 32.17], [1.04, 1.23, 32.23], [5.43, 4.46, 32.17], [0.22, 2.82, 30.74], [2.39, 3.71, 30.72], [4.1, 1.94, 30.67], [3.12, 5.18, 29.19], [1.11, 1.15, 29.28], [5.43, 4.43, 29.19], [0.19, 12.91, 50.9], [2.31, 13.76, 51.05], [4.14, 12.05, 51.04], [3.23, 0.33, 49.61], [1.05, 11.28, 49.63], [5.41, 14.54, 49.63], [0.19, 12.9, 48.11], [2.38, 13.79, 48.15], [4.07, 12.02, 48.15], [3.23, 0.33, 46.69], [1.04, 11.28, 46.7], [5.42, 14.53, 46.7], [0.19, 12.9, 45.25], [2.38, 13.79, 45.25], [4.07, 12.02, 45.25], [3.23, 0.33, 43.8], [1.04, 11.28, 43.8], [5.42, 14.54, 43.81], [0.19, 12.9, 42.35], [2.38, 13.79, 42.36], [4.07, 12.02, 42.35], [3.23, 0.33, 40.91], [1.04, 11.28, 40.9], [5.42, 14.54, 40.91], [0.19, 12.9, 39.46], [2.38, 13.79, 39.46], [4.07, 12.02, 39.46], [3.23, 0.33, 38.01], [1.04, 11.28, 38.01], [5.42, 14.54, 38.01], [0.19, 12.9, 36.56], [2.38, 13.79, 36.56], [4.07, 12.02, 36.56], [3.23, 0.33, 35.11], [1.04, 11.28, 35.11], [5.42, 14.54, 35.11], [0.19, 12.9, 33.67], [2.39, 13.8, 33.65], [4.06, 12.01, 33.66], [3.23, 0.35, 32.22], [1.02, 11.26, 32.25], [5.4, 14.56, 32.26], [0.16, 12.96, 30.83], [2.35, 13.82, 30.68], [4.04, 12.03, 30.78], [3.29, 0.31, 29.36], [0.99, 11.33, 29.53], [5.36, 14.48, 29.34], [0.19, 7.88, 50.9], [2.31, 8.74, 51.05], [4.14, 7.02, 51.04], [3.23, 10.39, 49.61], [1.05, 6.25, 49.63], [5.41, 9.51, 49.63], [0.19, 7.88, 48.11], [2.38, 8.76, 48.15], [4.07, 6.99, 48.15], [3.23, 10.39, 46.69], [1.04, 6.25, 46.7], [5.42, 9.5, 46.7], [0.19, 7.88, 45.25], [2.38, 8.77, 45.25], [4.07, 6.99, 45.25], [3.23, 10.39, 43.8], [1.04, 6.25, 43.8], [5.42, 9.51, 43.81], [0.19, 7.88, 42.35], [2.38, 8.77, 42.36], [4.07, 6.99, 42.35], [3.23, 10.39, 40.91], [1.04, 6.25, 40.9], [5.42, 9.51, 40.91], [0.19, 7.88, 39.46], [2.38, 8.77, 39.46], [4.07, 6.99, 39.46], [3.23, 10.39, 38.01], [1.04, 6.25, 38.01], [5.42, 9.51, 38.01], [0.19, 7.88, 36.56], [2.38, 8.77, 36.56], [4.07, 6.99, 36.56], [3.23, 10.39, 35.11], [1.04, 6.25, 35.11], [5.42, 9.51, 35.11], [0.19, 7.86, 33.64], [2.38, 8.75, 33.65], [4.07, 6.97, 33.62], [3.21, 10.37, 32.23], [1.05, 6.25, 32.19], [5.39, 9.47, 32.19], [0.19, 7.83, 30.7], [2.41, 8.78, 30.66], [4.04, 6.9, 30.54], [3.18, 10.52, 29.34], [1.0, 6.24, 29.27], [5.37, 9.52, 29.36]], "largest_force_eV_per_A": 0.038}, "notes_on_the_results": {"warnings": ["Ba₂Bi₂O₅'s bare levels, and so the dipole, are those of its partly filled plane, and may be far from a real surface's. So may the line-up, where the crystals hardly bond.", "Alone, the slab of FeAs₂ has states deep in its gap, as a face that isn't fully reconstructed does. Its bare levels, the dipole and the work may therefore be far from a real surface's, and so may the line-up where the crystals hardly bond.", "The joined cell has next to no gap in r²SCAN, so the offsets depend on how the states there are filled."]}, "run_times": ["structure search with the learned potential PET-MAD and D3 (252 atoms): 361 s on 16 vCPUs (AMD EPYC).", "r²SCAN+rVV10 potentials and edges of a bulk crystal in our DFT code, 2 runs (6 to 18 atoms): 11 to 12 s each on 16 vCPUs (AMD EPYC, Intel Xeon).", "HSE06 band edges of a bulk crystal in our DFT code (18 atoms): 12 s on 60 vCPUs (AMD EPYC).", "HSE06 band edges of a bulk crystal in our DFT code (6 atoms): 8 s on 16 vCPUs (AMD EPYC).", "r²SCAN+rVV10 relaxation of a slab in our DFT code, 3 runs (108 to 252 atoms): 301 to 3,410 s each on 16 vCPUs (Intel Xeon).", "r²SCAN+rVV10 single point of a slab in our DFT code, 3 runs (108 to 252 atoms): 86 to 834 s each on 16 vCPUs (Intel Xeon)."]}